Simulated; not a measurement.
{"series": "Thermal ALD from Ir(CH2CHCH2)3 and O2 and then H2", "what_changes": "the film or its face", "about": "These values are gathered from the members' own records, and the series may have further members that aren't given here. A pair of members is compared in the methods that have both. The methods disagree on it if two put it in opposite orders, each by more than any stated margin, and it's otherwise too close to tell if one is within that margin. Signs are counted likewise. A percentage is null where the mean size is within the margin. Agreement between methods doesn't show that they're right.", "quantities": [{"quantity": "the lowest temperature at which the film grows, limited or not, in K", "methods_and_checks": ["Our own mean-field simulations of thermal ALD on one face of the film, every 25 °C from 50 to 650 °C, with rate constants from plane-wave DFT: rev-vdW-DF2's structures and vibrations, and each functional's single points. Doses are 10 Pa of the precursor for 2 s and 100 Pa of each co-reactant for 10 s. optB88-vdW is close kin to rev-vdW-DF2, and RPBE has no dispersion, which can give a molecule a false barrier to landing. The model has only the film's own surface and buries free carbon only where a quantity says so, so it can miss the decomposition that ends a real window. It assumes that by-products never return, so that an uphill cycle can run, that a dose of Si or B limits itself, and that just one layer of a compound film can react in a cycle, and mixes freely. It also assumes that H and a co-reactant's own species don't crowd the precursor's, though in DFT's layers they do. Many windows rest on that, so a note gives rev-vdW-DF2's value with shared crowding where it differs. Each cycle has its own list of steps, whose choice can change a carbon-bearing precursor's growth hundreds of times, and decide whether there is any. A full layer can jam, since a step's products need their whole size in it, which can give a false lack of growth. Growth can be very sensitive to those sizes: making one residue 7% smaller cut one cycle's a hundredfold, and giving fragments that differ only in H their own sizes, in place of one, moved some onsets by over 200 K, in several functionals alike. Growth counts as the film's where it's near its composition, the precursor doesn't go on depositing with its residues, and no one foreign solid stays favoured, with over one atom a nm² of its foreign elements on the face, through all the doses (in unlimited growth, the precursor's) of the last cycle, or of most of the last ones where they swing. One usually is after some dose, so a real film may be impure. Growth doesn't count as self-limited where a longer dose of the precursor, or of a co-reactant with Al or Zn, was found to raise the deposit steeply, to several layers. All four functionals put every checked deposition from a halide, a carbonyl or RuO4 too far uphill, by about half of its enthalpy's mean size, so a lack of growth, or etching, may be false even where they agree. This model missed our pass mark against published processes (70% of each outcome right, and temperatures within 50 K, better than guessing their median and 75% in order). So did an earlier version, whose cases guided its changes. It ran at its own doses, on flat faces, and is fitted to no case, but wasn't built blind to any. Growth counted, self-limited or not, at any temperature that the paper tried, unless one foreign solid stayed favoured. The figures are rev-vdW-DF2's. Its new cases are too few for a pass. Of 6 processes that grew the metal, it grew it in 3, but all of those are just old cases with one more dose. In 6 that grew an oxide or a nitride, it grew no metal, but nothing else either. For 7 precursors, its temperatures of decomposition were a mean 219 K from the published ones (42% of the absolute temperature; +162 K with its sign), or 120 K (23%; +40 K) if their carbon can become graphite, against 85 K for guessing their median. Many of the published ones are only upper bounds, and one is disputed. On the old cases, which are no test of the changes, it grew the metal in 19 of the 24 that did (RPBE in 4, and rev-vdW-DF2 in 2 if every adsorbate crowds every other), and wrongly in 3 of the 11 that didn't. It was off by 78 K (16%; +58 K) in 18 lowest reported temperatures of growth, against 47 K for guessing, and by 267 K (50%; +255 K) in 8 of decomposition, or 126 K (24%; +37 K) with graphite, against 86 K. Temperatures outside 50 to 650 °C count as those ends, and without graphite 9 of the 15 precursors didn't decompose below 650 °C. Most of the processes that grew the metal burn the ligands of Ru, Rh or Ir, and none confirms the model's growth from a chloride, or of a silicide or an aluminide. The model also missed our pass mark on published processes for Co, Cu, Ni, Pt, W and four nitrides, with no silicide or aluminide among them. They were listed beforehand, but the model was then changed after runs on closely related cycles, and a few weren't calculated. In rev-vdW-DF2 it grew the metal in 13 of 15 that did (7 if every adsorbate crowds every other, and 4 in RPBE), though two of those were only a Cu precursor's own decomposition. The count stayed at 13 until more of nitrogen's steps were added, which made it 14, but that came after these results had been seen, so the gain is no test. It grew the metal in just 2 of 12 more that had been set aside as poorer tests. It grew a conducting nitride in 2 of 10 that did, and only from 450 °C. Of 28 that gave an oxide, another nitride or nothing, it wrongly grew the conductor in 11 (4 with that crowding), and nothing in 14. With O₂ or O₃ as the only co-reactant, all 12 processes of Co, Cu, Ni and W really gave oxides, but it gave the metal in 7. It was off by a mean 122 K (23% of the absolute temperature; +89 K with its sign) in 11 lowest reported temperatures of growth, most of all on the nitrides, against 79 K for guessing their median. In 11 temperatures of decomposition, many only bounds and none on Cu or Ni, it was off by 264 K (51%; +264 K), or 135 K (26%; +84 K) with graphite, against 66 K. Those figures count as 650 °C the 2 that didn't grow below that, and the 7 that didn't decompose (1 with graphite)."], "members": [{"member": "Ir(100)", "note": "None up to 923 K in RPBE. With shared crowding, 448 K. At 225 °C rev-vdW-DF2 favours solid C after Ir(CH2CHCH2)3, by 1.26 eV an atom; and IrO2 after O2, by 0.49 eV an atom. The model keeps such atoms on top, for another dose to remove, so a real film may be less pure, or that solid. The precursor's carbon has no sink in the model's main runs, so any that stays shuts the face, and limits the growth by assumption. A lack of deposition by the precursor alone, or a window's upper end, is therefore no sign that it's stable. In the other limit, if its carbon can also become graphite with no barrier, which may be too easy, the precursor alone first goes on depositing at 150 °C in rev-vdW-DF2. Only bare C atoms and chains become graphite, so any other fragments can jam the face, and delay that by over 100 K. IrO2 or IrO3 leaves as fast as its vapour pressure in the model allows at 325 to 650 °C in rev-vdW-DF2; 500 to 650 °C in r²SCAN+rVV10; 350 to 650 °C in optB88-vdW. That rate is an upper bound, and the pressure can be several powers of ten off, so any etching, onset or end of growth there is unsure. At 100 °C in rev-vdW-DF2; 100 °C in r²SCAN+rVV10 the cycles don't settle, but swing, and their mean is given. Such swings need the model's uniform layer, and may not be real. Up to 400 °C the film is etched as IrO3 in only some functionals (375 to 400 °C in rev-vdW-DF2; 400 °C in optB88-vdW; 50 to 400 °C in RPBE), so that may be their error. At 50 °C that gas's vapour pressure is about 1e-21 Pa in rev-vdW-DF2, 1e-30 Pa in r²SCAN+rVV10, 1e-22 Pa in optB88-vdW and 1e2 Pa in RPBE.", "rev-vdW-DF2": 373.0, "r²SCAN+rVV10": 373.0, "optB88-vdW": 398.0}, {"member": "Ir(111)", "note": "None up to 923 K in RPBE. With shared crowding, 448 K. The cycles already deposit from 323 K in rev-vdW-DF2 (solid C) and 323 K in optB88-vdW (solid C), and only the favouring of that solid keeps this from counting. How much of it would form wasn't calculated. At 225 °C rev-vdW-DF2 favours solid C after Ir(CH2CHCH2)3, by 1.07 eV an atom; and IrO2 after O2, by 0.47 eV an atom. The model keeps such atoms on top, for another dose to remove, so a real film may be less pure, or that solid. As the precursor lands, a ligand already lets go of much of its hold on the metal, so its binding includes that, and its first barriers aren't those of the whole molecule. Whether a search finds such a form is partly chance, and can make similar precursors' binding differ by over 2 eV. The precursor's carbon has no sink in the model's main runs, so any that stays shuts the face, and limits the growth by assumption. A lack of deposition by the precursor alone, or a window's upper end, is therefore no sign that it's stable. In the other limit, if its carbon can also become graphite with no barrier, which may be too easy, the precursor alone first goes on depositing at 200 °C in rev-vdW-DF2. Only bare C atoms and chains become graphite, so any other fragments can jam the face, and delay that by over 100 K. IrO2 or IrO3 leaves as fast as its vapour pressure in the model allows at 325 to 650 °C in rev-vdW-DF2; 500 to 650 °C in r²SCAN+rVV10; 325 to 650 °C in optB88-vdW. That rate is an upper bound, and the pressure can be several powers of ten off, so any etching, onset or end of growth there is unsure. At 50 °C in rev-vdW-DF2 the cycles don't settle, but swing, and their mean is given. Such swings need the model's uniform layer, and may not be real. Up to 400 °C the film is etched as IrO3 in only some functionals (375 to 400 °C in rev-vdW-DF2; 400 °C in optB88-vdW; 50 to 400 °C in RPBE), so that may be their error. At 50 °C that gas's vapour pressure is about 1e-21 Pa in rev-vdW-DF2, 1e-30 Pa in r²SCAN+rVV10, 1e-22 Pa in optB88-vdW and 1e2 Pa in RPBE.", "rev-vdW-DF2": 373.0, "r²SCAN+rVV10": 348.0, "optB88-vdW": 423.0}, {"member": "Ir(211)", "note": "Perhaps lower in r²SCAN+rVV10 and RPBE. With shared crowding, none. The cycles already deposit from 323 K in rev-vdW-DF2 (solid C) and 323 K in optB88-vdW (solid C), and only the favouring of that solid keeps this from counting. How much of it would form wasn't calculated. At 300 °C rev-vdW-DF2 favours solid C after Ir(CH2CHCH2)3, by 1.25 eV an atom; and IrO2 after O2, by 0.42 eV an atom. The model keeps such atoms on top, for another dose to remove, so a real film may be less pure, or that solid. In the model all sites are alike, and each fragment and top has the best place that was found, so on this face every site can act as the step's edge, and the terraces have no paths of their own. As the precursor lands, a ligand already lets go of much of its hold on the metal, so its binding includes that, and its first barriers aren't those of the whole molecule. Whether a search finds such a form is partly chance, and can make similar precursors' binding differ by over 2 eV. The precursor's carbon has no sink in the model's main runs, so any that stays shuts the face, and limits the growth by assumption. A lack of deposition by the precursor alone, or a window's upper end, is therefore no sign that it's stable. In the other limit, if its carbon can also become graphite with no barrier, which may be too easy, the precursor alone first goes on depositing at 50 °C in rev-vdW-DF2. Only bare C atoms and chains become graphite, so any other fragments can jam the face, and delay that by over 100 K. IrO2 or IrO3 leaves as fast as its vapour pressure in the model allows at 325 to 650 °C in rev-vdW-DF2; 500 to 650 °C in r²SCAN+rVV10; 325 to 650 °C in optB88-vdW. That rate is an upper bound, and the pressure can be several powers of ten off, so any etching, onset or end of growth there is unsure. Growth counts as self-limited at 300 °C in rev-vdW-DF2; 350 °C in r²SCAN+rVV10; 300 °C in optB88-vdW, though it's unlimited at a lower temperature. Only thresholds tell the two apart, so it may still rise in step with the dose. Up to 400 °C the film is etched as IrO3 in only some functionals (150 to 400 °C in RPBE), so that may be their error. At 150 °C that gas's vapour pressure is about 1e-13 Pa in rev-vdW-DF2, 1e-20 Pa in r²SCAN+rVV10, 1e-14 Pa in optB88-vdW and 1e4 Pa in RPBE.", "rev-vdW-DF2": 573.0, "r²SCAN+rVV10": 323.0, "optB88-vdW": 348.0, "RPBE": 323.0}], "agreement": {"margin": 25.0, "all methods but RPBE": {"on_each_member's_sign": {"agree": 3, "disagree": 0}, "on_each_pair's_order": {"agree": 0, "disagree": 2, "too_close_to_tell": 1}}, "all methods": {"on_each_member's_sign": {"agree": 3, "disagree": 0}, "on_each_pair's_order": {"agree": 0, "disagree": 2, "too_close_to_tell": 1}}, "r²SCAN+rVV10 against rev-vdW-DF2": {"on_each_member's_sign": {"agree": 3, "disagree": 0}, "on_each_pair's_order": {"agree": 0, "disagree": 1, "too_close_to_tell": 2}, "mean_difference": -91.7, "mean_absolute_difference_as_percent_of_the_mean_size": 20.8, "mean_absolute_difference_in_changes_between_members_as_percent_of_their_mean_size": 125.0}, "optB88-vdW against rev-vdW-DF2": {"on_each_member's_sign": {"agree": 3, "disagree": 0}, "on_each_pair's_order": {"agree": 0, "disagree": 2, "too_close_to_tell": 1}, "mean_difference": -50.0, "mean_absolute_difference_as_percent_of_the_mean_size": 22.7, "mean_absolute_difference_in_changes_between_members_as_percent_of_their_mean_size": 137.5}}}, {"quantity": "the lowest temperature at which the precursor by itself goes on depositing its metal, or a carbide, nitride, oxide or phosphide of it, in K", "methods_and_checks": ["Our own mean-field simulations of thermal ALD on one face of the film, every 25 °C from 50 to 650 °C, with rate constants from plane-wave DFT: rev-vdW-DF2's structures and vibrations, and each functional's single points. Doses are 10 Pa of the precursor for 2 s and 100 Pa of each co-reactant for 10 s. optB88-vdW is close kin to rev-vdW-DF2, and RPBE has no dispersion, which can give a molecule a false barrier to landing. The model has only the film's own surface and buries free carbon only where a quantity says so, so it can miss the decomposition that ends a real window. It assumes that by-products never return, so that an uphill cycle can run, that a dose of Si or B limits itself, and that just one layer of a compound film can react in a cycle, and mixes freely. It also assumes that H and a co-reactant's own species don't crowd the precursor's, though in DFT's layers they do. Many windows rest on that, so a note gives rev-vdW-DF2's value with shared crowding where it differs. Each cycle has its own list of steps, whose choice can change a carbon-bearing precursor's growth hundreds of times, and decide whether there is any. A full layer can jam, since a step's products need their whole size in it, which can give a false lack of growth. Growth can be very sensitive to those sizes: making one residue 7% smaller cut one cycle's a hundredfold, and giving fragments that differ only in H their own sizes, in place of one, moved some onsets by over 200 K, in several functionals alike. Growth counts as the film's where it's near its composition, the precursor doesn't go on depositing with its residues, and no one foreign solid stays favoured, with over one atom a nm² of its foreign elements on the face, through all the doses (in unlimited growth, the precursor's) of the last cycle, or of most of the last ones where they swing. One usually is after some dose, so a real film may be impure. Growth doesn't count as self-limited where a longer dose of the precursor, or of a co-reactant with Al or Zn, was found to raise the deposit steeply, to several layers. All four functionals put every checked deposition from a halide, a carbonyl or RuO4 too far uphill, by about half of its enthalpy's mean size, so a lack of growth, or etching, may be false even where they agree. This model missed our pass mark against published processes (70% of each outcome right, and temperatures within 50 K, better than guessing their median and 75% in order). So did an earlier version, whose cases guided its changes. It ran at its own doses, on flat faces, and is fitted to no case, but wasn't built blind to any. Growth counted, self-limited or not, at any temperature that the paper tried, unless one foreign solid stayed favoured. The figures are rev-vdW-DF2's. Its new cases are too few for a pass. Of 6 processes that grew the metal, it grew it in 3, but all of those are just old cases with one more dose. In 6 that grew an oxide or a nitride, it grew no metal, but nothing else either. For 7 precursors, its temperatures of decomposition were a mean 219 K from the published ones (42% of the absolute temperature; +162 K with its sign), or 120 K (23%; +40 K) if their carbon can become graphite, against 85 K for guessing their median. Many of the published ones are only upper bounds, and one is disputed. On the old cases, which are no test of the changes, it grew the metal in 19 of the 24 that did (RPBE in 4, and rev-vdW-DF2 in 2 if every adsorbate crowds every other), and wrongly in 3 of the 11 that didn't. It was off by 78 K (16%; +58 K) in 18 lowest reported temperatures of growth, against 47 K for guessing, and by 267 K (50%; +255 K) in 8 of decomposition, or 126 K (24%; +37 K) with graphite, against 86 K. Temperatures outside 50 to 650 °C count as those ends, and without graphite 9 of the 15 precursors didn't decompose below 650 °C. Most of the processes that grew the metal burn the ligands of Ru, Rh or Ir, and none confirms the model's growth from a chloride, or of a silicide or an aluminide. The model also missed our pass mark on published processes for Co, Cu, Ni, Pt, W and four nitrides, with no silicide or aluminide among them. They were listed beforehand, but the model was then changed after runs on closely related cycles, and a few weren't calculated. In rev-vdW-DF2 it grew the metal in 13 of 15 that did (7 if every adsorbate crowds every other, and 4 in RPBE), though two of those were only a Cu precursor's own decomposition. The count stayed at 13 until more of nitrogen's steps were added, which made it 14, but that came after these results had been seen, so the gain is no test. It grew the metal in just 2 of 12 more that had been set aside as poorer tests. It grew a conducting nitride in 2 of 10 that did, and only from 450 °C. Of 28 that gave an oxide, another nitride or nothing, it wrongly grew the conductor in 11 (4 with that crowding), and nothing in 14. With O₂ or O₃ as the only co-reactant, all 12 processes of Co, Cu, Ni and W really gave oxides, but it gave the metal in 7. It was off by a mean 122 K (23% of the absolute temperature; +89 K with its sign) in 11 lowest reported temperatures of growth, most of all on the nitrides, against 79 K for guessing their median. In 11 temperatures of decomposition, many only bounds and none on Cu or Ni, it was off by 264 K (51%; +264 K), or 135 K (26%; +84 K) with graphite, against 66 K. Those figures count as 650 °C the 2 that didn't grow below that, and the 7 that didn't decompose (1 with graphite)."], "members": [{"member": "Ir(100)", "note": "No temperature can be given in rev-vdW-DF2, r²SCAN+rVV10, optB88-vdW and RPBE. The precursor's carbon has no sink in the model's main runs, so any that stays shuts the face, and limits the growth by assumption. A lack of deposition by the precursor alone, or a window's upper end, is therefore no sign that it's stable. In the other limit, if its carbon can also become graphite with no barrier, which may be too easy, the precursor alone first goes on depositing at 150 °C in rev-vdW-DF2. Only bare C atoms and chains become graphite, so any other fragments can jam the face, and delay that by over 100 K."}, {"member": "Ir(111)", "note": "No temperature can be given in RPBE. With shared crowding, 623 K. As the precursor lands, a ligand already lets go of much of its hold on the metal, so its binding includes that, and its first barriers aren't those of the whole molecule. Whether a search finds such a form is partly chance, and can make similar precursors' binding differ by over 2 eV. The precursor's carbon has no sink in the model's main runs, so any that stays shuts the face, and limits the growth by assumption. A lack of deposition by the precursor alone, or a window's upper end, is therefore no sign that it's stable. In the other limit, if its carbon can also become graphite with no barrier, which may be too easy, the precursor alone first goes on depositing at 200 °C in rev-vdW-DF2. Only bare C atoms and chains become graphite, so any other fragments can jam the face, and delay that by over 100 K.", "rev-vdW-DF2": 673.0, "r²SCAN+rVV10": 573.0, "optB88-vdW": 648.0}, {"member": "Ir(211)", "note": "Perhaps lower in rev-vdW-DF2, r²SCAN+rVV10 and optB88-vdW. In the model all sites are alike, and each fragment and top has the best place that was found, so on this face every site can act as the step's edge, and the terraces have no paths of their own. As the precursor lands, a ligand already lets go of much of its hold on the metal, so its binding includes that, and its first barriers aren't those of the whole molecule. Whether a search finds such a form is partly chance, and can make similar precursors' binding differ by over 2 eV. The precursor's carbon has no sink in the model's main runs, so any that stays shuts the face, and limits the growth by assumption. A lack of deposition by the precursor alone, or a window's upper end, is therefore no sign that it's stable. In the other limit, if its carbon can also become graphite with no barrier, which may be too easy, the precursor alone first goes on depositing at 50 °C in rev-vdW-DF2. Only bare C atoms and chains become graphite, so any other fragments can jam the face, and delay that by over 100 K.", "rev-vdW-DF2": 323.0, "r²SCAN+rVV10": 323.0, "optB88-vdW": 323.0, "RPBE": 523.0}], "agreement": {"margin": 25.0, "all methods but RPBE": {"on_each_member's_sign": {"agree": 2, "disagree": 0}, "on_each_pair's_order": {"agree": 1, "disagree": 0}}, "all methods": {"on_each_member's_sign": {"agree": 2, "disagree": 0}, "on_each_pair's_order": {"agree": 1, "disagree": 0}}, "r²SCAN+rVV10 against rev-vdW-DF2": {"on_each_member's_sign": {"agree": 2, "disagree": 0}, "on_each_pair's_order": {"agree": 1, "disagree": 0}, "mean_difference": -50.0, "mean_absolute_difference_as_percent_of_the_mean_size": 10.0, "mean_absolute_difference_in_changes_between_members_as_percent_of_their_mean_size": 28.6}, "optB88-vdW against rev-vdW-DF2": {"on_each_member's_sign": {"agree": 2, "disagree": 0}, "on_each_pair's_order": {"agree": 1, "disagree": 0}, "mean_difference": -12.5, "mean_absolute_difference_as_percent_of_the_mean_size": 2.5, "mean_absolute_difference_in_changes_between_members_as_percent_of_their_mean_size": 7.1}}}, {"quantity": "the lowest temperature at which one dose of the precursor by itself leaves a C atom a nm² in broken ligands, in K", "methods_and_checks": ["Our own mean-field simulations of thermal ALD on one face of the film, every 25 °C from 50 to 650 °C, with rate constants from plane-wave DFT: rev-vdW-DF2's structures and vibrations, and each functional's single points. Doses are 10 Pa of the precursor for 2 s and 100 Pa of each co-reactant for 10 s. optB88-vdW is close kin to rev-vdW-DF2, and RPBE has no dispersion, which can give a molecule a false barrier to landing. The model has only the film's own surface and buries free carbon only where a quantity says so, so it can miss the decomposition that ends a real window. It assumes that by-products never return, so that an uphill cycle can run, that a dose of Si or B limits itself, and that just one layer of a compound film can react in a cycle, and mixes freely. It also assumes that H and a co-reactant's own species don't crowd the precursor's, though in DFT's layers they do. Many windows rest on that, so a note gives rev-vdW-DF2's value with shared crowding where it differs. Each cycle has its own list of steps, whose choice can change a carbon-bearing precursor's growth hundreds of times, and decide whether there is any. A full layer can jam, since a step's products need their whole size in it, which can give a false lack of growth. Growth can be very sensitive to those sizes: making one residue 7% smaller cut one cycle's a hundredfold, and giving fragments that differ only in H their own sizes, in place of one, moved some onsets by over 200 K, in several functionals alike. Growth counts as the film's where it's near its composition, the precursor doesn't go on depositing with its residues, and no one foreign solid stays favoured, with over one atom a nm² of its foreign elements on the face, through all the doses (in unlimited growth, the precursor's) of the last cycle, or of most of the last ones where they swing. One usually is after some dose, so a real film may be impure. Growth doesn't count as self-limited where a longer dose of the precursor, or of a co-reactant with Al or Zn, was found to raise the deposit steeply, to several layers. All four functionals put every checked deposition from a halide, a carbonyl or RuO4 too far uphill, by about half of its enthalpy's mean size, so a lack of growth, or etching, may be false even where they agree. This model missed our pass mark against published processes (70% of each outcome right, and temperatures within 50 K, better than guessing their median and 75% in order). So did an earlier version, whose cases guided its changes. It ran at its own doses, on flat faces, and is fitted to no case, but wasn't built blind to any. Growth counted, self-limited or not, at any temperature that the paper tried, unless one foreign solid stayed favoured. The figures are rev-vdW-DF2's. Its new cases are too few for a pass. Of 6 processes that grew the metal, it grew it in 3, but all of those are just old cases with one more dose. In 6 that grew an oxide or a nitride, it grew no metal, but nothing else either. For 7 precursors, its temperatures of decomposition were a mean 219 K from the published ones (42% of the absolute temperature; +162 K with its sign), or 120 K (23%; +40 K) if their carbon can become graphite, against 85 K for guessing their median. Many of the published ones are only upper bounds, and one is disputed. On the old cases, which are no test of the changes, it grew the metal in 19 of the 24 that did (RPBE in 4, and rev-vdW-DF2 in 2 if every adsorbate crowds every other), and wrongly in 3 of the 11 that didn't. It was off by 78 K (16%; +58 K) in 18 lowest reported temperatures of growth, against 47 K for guessing, and by 267 K (50%; +255 K) in 8 of decomposition, or 126 K (24%; +37 K) with graphite, against 86 K. Temperatures outside 50 to 650 °C count as those ends, and without graphite 9 of the 15 precursors didn't decompose below 650 °C. Most of the processes that grew the metal burn the ligands of Ru, Rh or Ir, and none confirms the model's growth from a chloride, or of a silicide or an aluminide. The model also missed our pass mark on published processes for Co, Cu, Ni, Pt, W and four nitrides, with no silicide or aluminide among them. They were listed beforehand, but the model was then changed after runs on closely related cycles, and a few weren't calculated. In rev-vdW-DF2 it grew the metal in 13 of 15 that did (7 if every adsorbate crowds every other, and 4 in RPBE), though two of those were only a Cu precursor's own decomposition. The count stayed at 13 until more of nitrogen's steps were added, which made it 14, but that came after these results had been seen, so the gain is no test. It grew the metal in just 2 of 12 more that had been set aside as poorer tests. It grew a conducting nitride in 2 of 10 that did, and only from 450 °C. Of 28 that gave an oxide, another nitride or nothing, it wrongly grew the conductor in 11 (4 with that crowding), and nothing in 14. With O₂ or O₃ as the only co-reactant, all 12 processes of Co, Cu, Ni and W really gave oxides, but it gave the metal in 7. It was off by a mean 122 K (23% of the absolute temperature; +89 K with its sign) in 11 lowest reported temperatures of growth, most of all on the nitrides, against 79 K for guessing their median. In 11 temperatures of decomposition, many only bounds and none on Cu or Ni, it was off by 264 K (51%; +264 K), or 135 K (26%; +84 K) with graphite, against 66 K. Those figures count as 650 °C the 2 that didn't grow below that, and the 7 that didn't decompose (1 with graphite)."], "members": [{"member": "Ir(100)", "note": "Perhaps lower in rev-vdW-DF2, r²SCAN+rVV10 and optB88-vdW. The precursor's carbon has no sink in the model's main runs, so any that stays shuts the face, and limits the growth by assumption. A lack of deposition by the precursor alone, or a window's upper end, is therefore no sign that it's stable. In the other limit, if its carbon can also become graphite with no barrier, which may be too easy, the precursor alone first goes on depositing at 150 °C in rev-vdW-DF2. Only bare C atoms and chains become graphite, so any other fragments can jam the face, and delay that by over 100 K.", "rev-vdW-DF2": 323.0, "r²SCAN+rVV10": 323.0, "optB88-vdW": 323.0, "RPBE": 698.0}, {"member": "Ir(111)", "note": "None up to 923 K in RPBE. Perhaps lower in rev-vdW-DF2, r²SCAN+rVV10 and optB88-vdW. As the precursor lands, a ligand already lets go of much of its hold on the metal, so its binding includes that, and its first barriers aren't those of the whole molecule. Whether a search finds such a form is partly chance, and can make similar precursors' binding differ by over 2 eV. The precursor's carbon has no sink in the model's main runs, so any that stays shuts the face, and limits the growth by assumption. A lack of deposition by the precursor alone, or a window's upper end, is therefore no sign that it's stable. In the other limit, if its carbon can also become graphite with no barrier, which may be too easy, the precursor alone first goes on depositing at 200 °C in rev-vdW-DF2. Only bare C atoms and chains become graphite, so any other fragments can jam the face, and delay that by over 100 K.", "rev-vdW-DF2": 323.0, "r²SCAN+rVV10": 323.0, "optB88-vdW": 323.0}, {"member": "Ir(211)", "note": "Perhaps lower in rev-vdW-DF2, r²SCAN+rVV10, optB88-vdW and RPBE. In the model all sites are alike, and each fragment and top has the best place that was found, so on this face every site can act as the step's edge, and the terraces have no paths of their own. As the precursor lands, a ligand already lets go of much of its hold on the metal, so its binding includes that, and its first barriers aren't those of the whole molecule. Whether a search finds such a form is partly chance, and can make similar precursors' binding differ by over 2 eV. The precursor's carbon has no sink in the model's main runs, so any that stays shuts the face, and limits the growth by assumption. A lack of deposition by the precursor alone, or a window's upper end, is therefore no sign that it's stable. In the other limit, if its carbon can also become graphite with no barrier, which may be too easy, the precursor alone first goes on depositing at 50 °C in rev-vdW-DF2. Only bare C atoms and chains become graphite, so any other fragments can jam the face, and delay that by over 100 K.", "rev-vdW-DF2": 323.0, "r²SCAN+rVV10": 323.0, "optB88-vdW": 323.0, "RPBE": 323.0}], "agreement": {"margin": 25.0, "all methods but RPBE": {"on_each_member's_sign": {"agree": 3, "disagree": 0}, "on_each_pair's_order": {"agree": 0, "disagree": 0, "too_close_to_tell": 3}}, "all methods": {"on_each_member's_sign": {"agree": 3, "disagree": 0}, "on_each_pair's_order": {"agree": 0, "disagree": 0, "too_close_to_tell": 3}}, "r²SCAN+rVV10 against rev-vdW-DF2": {"on_each_member's_sign": {"agree": 3, "disagree": 0}, "on_each_pair's_order": {"agree": 0, "disagree": 0, "too_close_to_tell": 3}, "mean_difference": 0.0, "mean_absolute_difference_as_percent_of_the_mean_size": 0.0, "mean_absolute_difference_in_changes_between_members_as_percent_of_their_mean_size": null}, "optB88-vdW against rev-vdW-DF2": {"on_each_member's_sign": {"agree": 3, "disagree": 0}, "on_each_pair's_order": {"agree": 0, "disagree": 0, "too_close_to_tell": 3}, "mean_difference": 0.0, "mean_absolute_difference_as_percent_of_the_mean_size": 0.0, "mean_absolute_difference_in_changes_between_members_as_percent_of_their_mean_size": null}, "RPBE against rev-vdW-DF2": {"on_each_member's_sign": {"agree": 2, "disagree": 0}, "on_each_pair's_order": {"agree": 0, "disagree": 0, "too_close_to_tell": 1}, "mean_difference": 188.0, "mean_absolute_difference_as_percent_of_the_mean_size": 58.0, "mean_absolute_difference_in_changes_between_members_as_percent_of_their_mean_size": null}}}, {"quantity": "the lowest temperature at which the precursor by itself goes on depositing if its carbon can also become graphite with no barrier, in K", "methods_and_checks": ["Our own mean-field simulations of thermal ALD on one face of the film, every 25 °C from 50 to 650 °C, with rate constants from plane-wave DFT: rev-vdW-DF2's structures and vibrations, and each functional's single points. Doses are 10 Pa of the precursor for 2 s and 100 Pa of each co-reactant for 10 s. optB88-vdW is close kin to rev-vdW-DF2, and RPBE has no dispersion, which can give a molecule a false barrier to landing. The model has only the film's own surface and buries free carbon only where a quantity says so, so it can miss the decomposition that ends a real window. It assumes that by-products never return, so that an uphill cycle can run, that a dose of Si or B limits itself, and that just one layer of a compound film can react in a cycle, and mixes freely. It also assumes that H and a co-reactant's own species don't crowd the precursor's, though in DFT's layers they do. Many windows rest on that, so a note gives rev-vdW-DF2's value with shared crowding where it differs. Each cycle has its own list of steps, whose choice can change a carbon-bearing precursor's growth hundreds of times, and decide whether there is any. A full layer can jam, since a step's products need their whole size in it, which can give a false lack of growth. Growth can be very sensitive to those sizes: making one residue 7% smaller cut one cycle's a hundredfold, and giving fragments that differ only in H their own sizes, in place of one, moved some onsets by over 200 K, in several functionals alike. Growth counts as the film's where it's near its composition, the precursor doesn't go on depositing with its residues, and no one foreign solid stays favoured, with over one atom a nm² of its foreign elements on the face, through all the doses (in unlimited growth, the precursor's) of the last cycle, or of most of the last ones where they swing. One usually is after some dose, so a real film may be impure. Growth doesn't count as self-limited where a longer dose of the precursor, or of a co-reactant with Al or Zn, was found to raise the deposit steeply, to several layers. All four functionals put every checked deposition from a halide, a carbonyl or RuO4 too far uphill, by about half of its enthalpy's mean size, so a lack of growth, or etching, may be false even where they agree. This model missed our pass mark against published processes (70% of each outcome right, and temperatures within 50 K, better than guessing their median and 75% in order). So did an earlier version, whose cases guided its changes. It ran at its own doses, on flat faces, and is fitted to no case, but wasn't built blind to any. Growth counted, self-limited or not, at any temperature that the paper tried, unless one foreign solid stayed favoured. The figures are rev-vdW-DF2's. Its new cases are too few for a pass. Of 6 processes that grew the metal, it grew it in 3, but all of those are just old cases with one more dose. In 6 that grew an oxide or a nitride, it grew no metal, but nothing else either. For 7 precursors, its temperatures of decomposition were a mean 219 K from the published ones (42% of the absolute temperature; +162 K with its sign), or 120 K (23%; +40 K) if their carbon can become graphite, against 85 K for guessing their median. Many of the published ones are only upper bounds, and one is disputed. On the old cases, which are no test of the changes, it grew the metal in 19 of the 24 that did (RPBE in 4, and rev-vdW-DF2 in 2 if every adsorbate crowds every other), and wrongly in 3 of the 11 that didn't. It was off by 78 K (16%; +58 K) in 18 lowest reported temperatures of growth, against 47 K for guessing, and by 267 K (50%; +255 K) in 8 of decomposition, or 126 K (24%; +37 K) with graphite, against 86 K. Temperatures outside 50 to 650 °C count as those ends, and without graphite 9 of the 15 precursors didn't decompose below 650 °C. Most of the processes that grew the metal burn the ligands of Ru, Rh or Ir, and none confirms the model's growth from a chloride, or of a silicide or an aluminide. The model also missed our pass mark on published processes for Co, Cu, Ni, Pt, W and four nitrides, with no silicide or aluminide among them. They were listed beforehand, but the model was then changed after runs on closely related cycles, and a few weren't calculated. In rev-vdW-DF2 it grew the metal in 13 of 15 that did (7 if every adsorbate crowds every other, and 4 in RPBE), though two of those were only a Cu precursor's own decomposition. The count stayed at 13 until more of nitrogen's steps were added, which made it 14, but that came after these results had been seen, so the gain is no test. It grew the metal in just 2 of 12 more that had been set aside as poorer tests. It grew a conducting nitride in 2 of 10 that did, and only from 450 °C. Of 28 that gave an oxide, another nitride or nothing, it wrongly grew the conductor in 11 (4 with that crowding), and nothing in 14. With O₂ or O₃ as the only co-reactant, all 12 processes of Co, Cu, Ni and W really gave oxides, but it gave the metal in 7. It was off by a mean 122 K (23% of the absolute temperature; +89 K with its sign) in 11 lowest reported temperatures of growth, most of all on the nitrides, against 79 K for guessing their median. In 11 temperatures of decomposition, many only bounds and none on Cu or Ni, it was off by 264 K (51%; +264 K), or 135 K (26%; +84 K) with graphite, against 66 K. Those figures count as 650 °C the 2 that didn't grow below that, and the 7 that didn't decompose (1 with graphite)."], "members": [{"member": "Ir(100)", "note": "No temperature can be given in RPBE. With shared crowding, 473 K. The precursor's carbon has no sink in the model's main runs, so any that stays shuts the face, and limits the growth by assumption. A lack of deposition by the precursor alone, or a window's upper end, is therefore no sign that it's stable. In the other limit, if its carbon can also become graphite with no barrier, which may be too easy, the precursor alone first goes on depositing at 150 °C in rev-vdW-DF2. Only bare C atoms and chains become graphite, so any other fragments can jam the face, and delay that by over 100 K.", "rev-vdW-DF2": 423.0, "r²SCAN+rVV10": 448.0, "optB88-vdW": 423.0}, {"member": "Ir(111)", "note": "No temperature can be given in RPBE. As the precursor lands, a ligand already lets go of much of its hold on the metal, so its binding includes that, and its first barriers aren't those of the whole molecule. Whether a search finds such a form is partly chance, and can make similar precursors' binding differ by over 2 eV. The precursor's carbon has no sink in the model's main runs, so any that stays shuts the face, and limits the growth by assumption. A lack of deposition by the precursor alone, or a window's upper end, is therefore no sign that it's stable. In the other limit, if its carbon can also become graphite with no barrier, which may be too easy, the precursor alone first goes on depositing at 200 °C in rev-vdW-DF2. Only bare C atoms and chains become graphite, so any other fragments can jam the face, and delay that by over 100 K.", "rev-vdW-DF2": 473.0, "r²SCAN+rVV10": 523.0, "optB88-vdW": 473.0}, {"member": "Ir(211)", "note": "Perhaps lower in rev-vdW-DF2, r²SCAN+rVV10 and optB88-vdW. In the model all sites are alike, and each fragment and top has the best place that was found, so on this face every site can act as the step's edge, and the terraces have no paths of their own. As the precursor lands, a ligand already lets go of much of its hold on the metal, so its binding includes that, and its first barriers aren't those of the whole molecule. Whether a search finds such a form is partly chance, and can make similar precursors' binding differ by over 2 eV. The precursor's carbon has no sink in the model's main runs, so any that stays shuts the face, and limits the growth by assumption. A lack of deposition by the precursor alone, or a window's upper end, is therefore no sign that it's stable. In the other limit, if its carbon can also become graphite with no barrier, which may be too easy, the precursor alone first goes on depositing at 50 °C in rev-vdW-DF2. Only bare C atoms and chains become graphite, so any other fragments can jam the face, and delay that by over 100 K.", "rev-vdW-DF2": 323.0, "r²SCAN+rVV10": 323.0, "optB88-vdW": 323.0, "RPBE": 523.0}], "agreement": {"margin": 25.0, "all methods but RPBE": {"on_each_member's_sign": {"agree": 3, "disagree": 0}, "on_each_pair's_order": {"agree": 3, "disagree": 0}}, "all methods": {"on_each_member's_sign": {"agree": 3, "disagree": 0}, "on_each_pair's_order": {"agree": 3, "disagree": 0}}, "r²SCAN+rVV10 against rev-vdW-DF2": {"on_each_member's_sign": {"agree": 3, "disagree": 0}, "on_each_pair's_order": {"agree": 3, "disagree": 0}, "mean_difference": 25.0, "mean_absolute_difference_as_percent_of_the_mean_size": 6.2, "mean_absolute_difference_in_changes_between_members_as_percent_of_their_mean_size": 33.3}, "optB88-vdW against rev-vdW-DF2": {"on_each_member's_sign": {"agree": 3, "disagree": 0}, "on_each_pair's_order": {"agree": 3, "disagree": 0}, "mean_difference": 0.0, "mean_absolute_difference_as_percent_of_the_mean_size": 0.0, "mean_absolute_difference_in_changes_between_members_as_percent_of_their_mean_size": 0.0}}}, {"quantity": "the width of the film's window of self-limited growth up to 400 °C, in K (25 for each temperature in it)", "methods_and_checks": ["Our own mean-field simulations of thermal ALD on one face of the film, every 25 °C from 50 to 650 °C, with rate constants from plane-wave DFT: rev-vdW-DF2's structures and vibrations, and each functional's single points. Doses are 10 Pa of the precursor for 2 s and 100 Pa of each co-reactant for 10 s. optB88-vdW is close kin to rev-vdW-DF2, and RPBE has no dispersion, which can give a molecule a false barrier to landing. The model has only the film's own surface and buries free carbon only where a quantity says so, so it can miss the decomposition that ends a real window. It assumes that by-products never return, so that an uphill cycle can run, that a dose of Si or B limits itself, and that just one layer of a compound film can react in a cycle, and mixes freely. It also assumes that H and a co-reactant's own species don't crowd the precursor's, though in DFT's layers they do. Many windows rest on that, so a note gives rev-vdW-DF2's value with shared crowding where it differs. Each cycle has its own list of steps, whose choice can change a carbon-bearing precursor's growth hundreds of times, and decide whether there is any. A full layer can jam, since a step's products need their whole size in it, which can give a false lack of growth. Growth can be very sensitive to those sizes: making one residue 7% smaller cut one cycle's a hundredfold, and giving fragments that differ only in H their own sizes, in place of one, moved some onsets by over 200 K, in several functionals alike. Growth counts as the film's where it's near its composition, the precursor doesn't go on depositing with its residues, and no one foreign solid stays favoured, with over one atom a nm² of its foreign elements on the face, through all the doses (in unlimited growth, the precursor's) of the last cycle, or of most of the last ones where they swing. One usually is after some dose, so a real film may be impure. Growth doesn't count as self-limited where a longer dose of the precursor, or of a co-reactant with Al or Zn, was found to raise the deposit steeply, to several layers. All four functionals put every checked deposition from a halide, a carbonyl or RuO4 too far uphill, by about half of its enthalpy's mean size, so a lack of growth, or etching, may be false even where they agree. This model missed our pass mark against published processes (70% of each outcome right, and temperatures within 50 K, better than guessing their median and 75% in order). So did an earlier version, whose cases guided its changes. It ran at its own doses, on flat faces, and is fitted to no case, but wasn't built blind to any. Growth counted, self-limited or not, at any temperature that the paper tried, unless one foreign solid stayed favoured. The figures are rev-vdW-DF2's. Its new cases are too few for a pass. Of 6 processes that grew the metal, it grew it in 3, but all of those are just old cases with one more dose. In 6 that grew an oxide or a nitride, it grew no metal, but nothing else either. For 7 precursors, its temperatures of decomposition were a mean 219 K from the published ones (42% of the absolute temperature; +162 K with its sign), or 120 K (23%; +40 K) if their carbon can become graphite, against 85 K for guessing their median. Many of the published ones are only upper bounds, and one is disputed. On the old cases, which are no test of the changes, it grew the metal in 19 of the 24 that did (RPBE in 4, and rev-vdW-DF2 in 2 if every adsorbate crowds every other), and wrongly in 3 of the 11 that didn't. It was off by 78 K (16%; +58 K) in 18 lowest reported temperatures of growth, against 47 K for guessing, and by 267 K (50%; +255 K) in 8 of decomposition, or 126 K (24%; +37 K) with graphite, against 86 K. Temperatures outside 50 to 650 °C count as those ends, and without graphite 9 of the 15 precursors didn't decompose below 650 °C. Most of the processes that grew the metal burn the ligands of Ru, Rh or Ir, and none confirms the model's growth from a chloride, or of a silicide or an aluminide. The model also missed our pass mark on published processes for Co, Cu, Ni, Pt, W and four nitrides, with no silicide or aluminide among them. They were listed beforehand, but the model was then changed after runs on closely related cycles, and a few weren't calculated. In rev-vdW-DF2 it grew the metal in 13 of 15 that did (7 if every adsorbate crowds every other, and 4 in RPBE), though two of those were only a Cu precursor's own decomposition. The count stayed at 13 until more of nitrogen's steps were added, which made it 14, but that came after these results had been seen, so the gain is no test. It grew the metal in just 2 of 12 more that had been set aside as poorer tests. It grew a conducting nitride in 2 of 10 that did, and only from 450 °C. Of 28 that gave an oxide, another nitride or nothing, it wrongly grew the conductor in 11 (4 with that crowding), and nothing in 14. With O₂ or O₃ as the only co-reactant, all 12 processes of Co, Cu, Ni and W really gave oxides, but it gave the metal in 7. It was off by a mean 122 K (23% of the absolute temperature; +89 K with its sign) in 11 lowest reported temperatures of growth, most of all on the nitrides, against 79 K for guessing their median. In 11 temperatures of decomposition, many only bounds and none on Cu or Ni, it was off by 264 K (51%; +264 K), or 135 K (26%; +84 K) with graphite, against 66 K. Those figures count as 650 °C the 2 that didn't grow below that, and the 7 that didn't decompose (1 with graphite)."], "members": [{"member": "Ir(100)", "note": "With shared crowding, 200 K. The precursor's own deposition leaves 75 K of rev-vdW-DF2's window if its carbon can also become graphite with no barrier. At 225 °C rev-vdW-DF2 favours solid C after Ir(CH2CHCH2)3, by 1.26 eV an atom; and IrO2 after O2, by 0.49 eV an atom. The model keeps such atoms on top, for another dose to remove, so a real film may be less pure, or that solid. The precursor's carbon has no sink in the model's main runs, so any that stays shuts the face, and limits the growth by assumption. A lack of deposition by the precursor alone, or a window's upper end, is therefore no sign that it's stable. In the other limit, if its carbon can also become graphite with no barrier, which may be too easy, the precursor alone first goes on depositing at 150 °C in rev-vdW-DF2. Only bare C atoms and chains become graphite, so any other fragments can jam the face, and delay that by over 100 K. IrO2 or IrO3 leaves as fast as its vapour pressure in the model allows at 325 to 650 °C in rev-vdW-DF2; 500 to 650 °C in r²SCAN+rVV10; 350 to 650 °C in optB88-vdW. That rate is an upper bound, and the pressure can be several powers of ten off, so any etching, onset or end of growth there is unsure. At 100 °C in rev-vdW-DF2; 100 °C in r²SCAN+rVV10 the cycles don't settle, but swing, and their mean is given. Such swings need the model's uniform layer, and may not be real. Up to 400 °C the film is etched as IrO3 in only some functionals (375 to 400 °C in rev-vdW-DF2; 400 °C in optB88-vdW; 50 to 400 °C in RPBE), so that may be their error. At 50 °C that gas's vapour pressure is about 1e-21 Pa in rev-vdW-DF2, 1e-30 Pa in r²SCAN+rVV10, 1e-22 Pa in optB88-vdW and 1e2 Pa in RPBE.", "r²SCAN+rVV10": 325.0, "RPBE": 0.0}, {"member": "Ir(111)", "note": "With shared crowding, 150 K. The precursor's own deposition leaves 100 K of rev-vdW-DF2's window if its carbon can also become graphite with no barrier. At 225 °C rev-vdW-DF2 favours solid C after Ir(CH2CHCH2)3, by 1.07 eV an atom; and IrO2 after O2, by 0.47 eV an atom. The model keeps such atoms on top, for another dose to remove, so a real film may be less pure, or that solid. As the precursor lands, a ligand already lets go of much of its hold on the metal, so its binding includes that, and its first barriers aren't those of the whole molecule. Whether a search finds such a form is partly chance, and can make similar precursors' binding differ by over 2 eV. The precursor's carbon has no sink in the model's main runs, so any that stays shuts the face, and limits the growth by assumption. A lack of deposition by the precursor alone, or a window's upper end, is therefore no sign that it's stable. In the other limit, if its carbon can also become graphite with no barrier, which may be too easy, the precursor alone first goes on depositing at 200 °C in rev-vdW-DF2. Only bare C atoms and chains become graphite, so any other fragments can jam the face, and delay that by over 100 K. IrO2 or IrO3 leaves as fast as its vapour pressure in the model allows at 325 to 650 °C in rev-vdW-DF2; 500 to 650 °C in r²SCAN+rVV10; 325 to 650 °C in optB88-vdW. That rate is an upper bound, and the pressure can be several powers of ten off, so any etching, onset or end of growth there is unsure. At 50 °C in rev-vdW-DF2 the cycles don't settle, but swing, and their mean is given. Such swings need the model's uniform layer, and may not be real. Up to 400 °C the film is etched as IrO3 in only some functionals (375 to 400 °C in rev-vdW-DF2; 400 °C in optB88-vdW; 50 to 400 °C in RPBE), so that may be their error. At 50 °C that gas's vapour pressure is about 1e-21 Pa in rev-vdW-DF2, 1e-30 Pa in r²SCAN+rVV10, 1e-22 Pa in optB88-vdW and 1e2 Pa in RPBE.", "r²SCAN+rVV10": 250.0, "optB88-vdW": 225.0, "RPBE": 0.0}, {"member": "Ir(211)", "note": "With shared crowding, 0 K. The precursor's own deposition leaves 0 K of rev-vdW-DF2's window if its carbon can also become graphite with no barrier. At 300 °C rev-vdW-DF2 favours solid C after Ir(CH2CHCH2)3, by 1.25 eV an atom; and IrO2 after O2, by 0.42 eV an atom. The model keeps such atoms on top, for another dose to remove, so a real film may be less pure, or that solid. In the model all sites are alike, and each fragment and top has the best place that was found, so on this face every site can act as the step's edge, and the terraces have no paths of their own. As the precursor lands, a ligand already lets go of much of its hold on the metal, so its binding includes that, and its first barriers aren't those of the whole molecule. Whether a search finds such a form is partly chance, and can make similar precursors' binding differ by over 2 eV. The precursor's carbon has no sink in the model's main runs, so any that stays shuts the face, and limits the growth by assumption. A lack of deposition by the precursor alone, or a window's upper end, is therefore no sign that it's stable. In the other limit, if its carbon can also become graphite with no barrier, which may be too easy, the precursor alone first goes on depositing at 50 °C in rev-vdW-DF2. Only bare C atoms and chains become graphite, so any other fragments can jam the face, and delay that by over 100 K. IrO2 or IrO3 leaves as fast as its vapour pressure in the model allows at 325 to 650 °C in rev-vdW-DF2; 500 to 650 °C in r²SCAN+rVV10; 325 to 650 °C in optB88-vdW. That rate is an upper bound, and the pressure can be several powers of ten off, so any etching, onset or end of growth there is unsure. Growth counts as self-limited at 300 °C in rev-vdW-DF2; 350 °C in r²SCAN+rVV10; 300 °C in optB88-vdW, though it's unlimited at a lower temperature. Only thresholds tell the two apart, so it may still rise in step with the dose. Up to 400 °C the film is etched as IrO3 in only some functionals (150 to 400 °C in RPBE), so that may be their error. At 150 °C that gas's vapour pressure is about 1e-13 Pa in rev-vdW-DF2, 1e-20 Pa in r²SCAN+rVV10, 1e-14 Pa in optB88-vdW and 1e4 Pa in RPBE.", "rev-vdW-DF2": 25.0, "r²SCAN+rVV10": 25.0, "optB88-vdW": 25.0, "RPBE": 100.0}]}]}